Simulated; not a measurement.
{"series": "Guests in β-Ta, on the host's site", "what_changes": "the guest", "about": "These values are gathered from the members' own records, and the series may have further members that aren't given here. A pair of members is compared in the methods that have both. The methods disagree on it if two put it in opposite orders, each by more than any stated margin, and it's otherwise too close to tell if one is within that margin. Signs are counted likewise. A percentage is null where the mean size is within the margin. Agreement between methods doesn't show that they're right.", "quantities": [{"quantity": "the solution energy from the guest's element, with the replaced atom going to its own pure element, in eV", "methods_and_checks": ["Calculated in the DFT code at 0 K, at r²SCAN's structures, which began from a learned potential's search. The other methods are single points. These solution energies haven't been checked against measurements."], "members": [{"member": "Li", "r²SCAN": 1.64, "PBEsol": 1.49, "RPBE": 1.5, "optB86b-vdW": 1.47}, {"member": "Be", "r²SCAN": 0.44, "PBEsol": 0.37, "RPBE": 0.45, "optB86b-vdW": 0.38}, {"member": "Si", "r²SCAN": -1.36, "PBEsol": -1.5, "RPBE": -1.18, "optB86b-vdW": -1.3}, {"member": "Cr", "r²SCAN": 0.36, "PBEsol": 0.09, "RPBE": 0.09, "optB86b-vdW": 0.1}, {"member": "Mn", "r²SCAN": -0.03, "PBEsol": -0.07, "RPBE": -0.07, "optB86b-vdW": -0.08}, {"member": "Fe", "r²SCAN": 0.18, "PBEsol": -0.22, "RPBE": -0.08, "optB86b-vdW": -0.19}, {"member": "Co", "r²SCAN": -0.06, "PBEsol": -0.4, "RPBE": -0.28, "optB86b-vdW": -0.38}, {"member": "Ni", "r²SCAN": -0.3, "PBEsol": -0.44, "RPBE": -0.36, "optB86b-vdW": -0.44}, {"member": "Cu", "r²SCAN": 0.28, "PBEsol": 0.18, "RPBE": 0.28, "optB86b-vdW": 0.2}, {"member": "Zn", "r²SCAN": -0.01, "PBEsol": -0.05, "RPBE": 0.11, "optB86b-vdW": -0.02}, {"member": "Ru", "r²SCAN": -1.08, "PBEsol": -0.95, "RPBE": -0.99, "optB86b-vdW": -0.95}, {"member": "Rh", "r²SCAN": -1.41, "PBEsol": -1.38, "RPBE": -1.31, "optB86b-vdW": -1.36}, {"member": "Pd", "r²SCAN": -0.82, "PBEsol": -0.94, "RPBE": -0.77, "optB86b-vdW": -0.88}, {"member": "Ag", "r²SCAN": 0.79, "PBEsol": 0.55, "RPBE": 0.8, "optB86b-vdW": 0.63}, {"member": "Ir", "r²SCAN": -2.07, "PBEsol": -1.92, "RPBE": -1.89, "optB86b-vdW": -1.92}], "agreement": {"margin": 0.05, "PBEsol against r²SCAN": {"on_each_member's_sign": {"agree": 12, "disagree": 1, "too_close_to_tell": 2}, "on_each_pair's_order": {"agree": 96, "disagree": 3, "too_close_to_tell": 6}, "mean_difference": -0.116, "mean_absolute_difference_as_percent_of_the_mean_size": 21.8, "mean_absolute_difference_in_changes_between_members_as_percent_of_their_mean_size": 16.3}, "RPBE against r²SCAN": {"on_each_member's_sign": {"agree": 12, "disagree": 1, "too_close_to_tell": 2}, "on_each_pair's_order": {"agree": 97, "disagree": 2, "too_close_to_tell": 6}, "mean_difference": -0.0167, "mean_absolute_difference_as_percent_of_the_mean_size": 16.0, "mean_absolute_difference_in_changes_between_members_as_percent_of_their_mean_size": 15.6}, "optB86b-vdW against r²SCAN": {"on_each_member's_sign": {"agree": 12, "disagree": 1, "too_close_to_tell": 2}, "on_each_pair's_order": {"agree": 98, "disagree": 3, "too_close_to_tell": 4}, "mean_difference": -0.086, "mean_absolute_difference_as_percent_of_the_mean_size": 19.1, "mean_absolute_difference_in_changes_between_members_as_percent_of_their_mean_size": 16.3}}}]}